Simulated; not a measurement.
{"formula": "MgPdCm2O6", "space_group": "P2_1/c", "property": "magnetic ground state among collinear orders", "method": {"name": "r²SCAN", "program": "dft", "known_error": "On compounds of Ce, Yb and the actinides in our tests, it told rightly whether a magnet has a net moment or is an antiferromagnet in 29 of 41, and gave moments to 30 of 43 that have no magnetic order."}, "notes": ["The moments are spins alone, and a site's is that within a sphere whose radius is about 0.4 of its atom's shortest bond.", "The values with spin–orbit coupling rest on a further run, with no atom moved and the spins started along c. All the others leave it out.", "Nearly all the compounds of Cm from which the hull is built are copies of like elements' compounds, so a missing competing phase is likelier than usual.", "The gap in r²SCAN is typically 20 to 30% too narrow, by our tests.", "With spin–orbit coupling a gap in r²SCAN is usually too narrow, so it needn't be nearer the real one than the gap without."], "caution": "Some of these results are doubtful; see the notes after them.", "structure": {"cell": {"a": 5.43, "b": 5.673, "c": 9.475, "beta": 124.82}, "sites": [["Mg", "2a", 0, 0, 0], ["Pd", "2d", 0.5, 0, 0.5], ["Cm", "4e", 0.2654, 0.0614, 0.7494], ["O", "4e", 0.1537, 0.0306, 0.253], ["O", "4e", 0.2527, 0.6988, 0.0507], ["O", "4e", 0.3583, 0.2055, 0.0526]], "relaxed_in": "r²SCAN", "starting_structure": "a guess, made by putting other elements into another crystal's structure, with its cell estimated from like compounds, by learned potentials and a fit to DFT's volumes"}, "values": {"magnetic_order": "antiferromagnetic", "kind_of_order_is_decided_in_this_method": true, "net_moment_μB_per_formula_unit": 0.0, "site_moments_μB": {"Cm": [6.37, -6.37]}, "with_spin_orbit": {"sizes_of_spin_moments_μB": {"Cm": 6.19}}, "without_it_on_the_same_k_points": {"sizes_of_spin_moments_μB": {"Cm": 6.37}}, "list_of_orders": [{"order": "the ground state's order (spins opposed in all of the Cm–Cm pairs at 3.81 Å, all at 3.95 Å, all at 3.96 Å and none at 5.20 Å)", "energy_meV_per_magnetic_atom": -11.1}, {"order": "spins opposed in half of the Cm–Cm pairs at 3.81 Å, all at 3.95 Å, all at 3.96 Å and half at 5.20 Å", "energy_meV_per_magnetic_atom": -7.8}, {"order": "spins opposed in all of the Cm–Cm pairs at 3.81 Å, none at 3.95 Å, none at 3.96 Å and all at 5.20 Å", "energy_meV_per_magnetic_atom": -7.0}, {"order": "spins opposed in all of the Cm–Cm pairs at 3.81 Å, none at 3.95 Å, all at 3.96 Å and half at 5.20 Å", "energy_meV_per_magnetic_atom": -7.0}, {"order": "parallel spins", "energy_meV_per_magnetic_atom": 0}]}, "ground_state": {"method": "r²SCAN", "program": "dft", "energy_above_hull_meV_per_atom": 0}, "notes_on_the_results": {"notes": ["By their coarse meshes of k-points, the list's energies can be several meV off.", "Spins are opposed in all of the Cm–Cm pairs at 3.81 Å and in all at 3.95 Å. The spins form alternating (011) layers, 2.3 Å apart. The pairs that O bridges at over 140° are Cm–O–Cm at 5.20 Å (157 to 158°), all parallel.", "This is the lowest state found from 13 collinear starts. The list's distances and energies, per Cm, are from rougher runs with fewer k-points, on the structure relaxed from parallel spins. With the full k-points, and relaxed only where that promised a gain, this state lies 11.1 meV per Cm below parallel spins. Relaxing this order promised next to no gain, so its structure is the one to which the parallel start relaxed. The list leaves out further states, from −6.8 up."]}}